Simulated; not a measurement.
{"material": "amorphous Si₇₉Mg₁₆Ta₅ oxide", "family": "silicate, aluminate and oxynitride glasses", "design": {"Al": 0, "Mg": 16, "Sr": 0, "La": 0, "Y": 0, "Sc": 0, "Ta": 5, "Ti": 0, "nitrogen": 0}, "nominal_atomic_percent": {"Si": 27.57, "Mg": 5.58, "Ta": 1.75, "O": 65.1}, "method": "One small cell of this glass, which a learned potential quenched from the melt. r²SCAN in the DFT code relaxed the atoms without spin, in a cell whose volume the potential had set, and HSE06 was run on the result. A gap lies between a cell's highest filled and lowest empty levels at Γ, so tail and defect states count. The formation energy is from the elements' crystals and O₂ and N₂ molecules, with no correction. The quench is many orders of magnitude faster than any real melt's, and the glass has no hydrogen or pores, so a deposited film may be denser or lighter. This composition may crystallise or unmix when it is really melted.", "check_against_measurements": "None of these values has been checked against measurements.", "atoms_in_the_cell": {"Mg": 4, "O": 53, "Si": 22, "Ta": 2}, "shows_crystalline_order": false, "formation_energy_ev_per_atom": -2.904, "r2scan_gap_ev": 3.791, "hse06_gap_ev": 4.987, "relaxation": {"converged": true, "steps": 9, "energy_change_ev": -0.187, "largest_force_left_ev_per_angstrom": 0.031}, "structure_from_the_learned_potential": {"cubic_cell_side_angstrom": 10.595, "positions_angstrom": {"Mg": [[9.299, 6.234, 0.776], [7.33, 8.518, 1.73], [1.322, 5.275, 10.36], [6.076, 1.748, 6.314]], "O": [[9.892, 1.765, 3.586], [5.402, 8.847, 1.669], [9.016, 8.322, 0.593], [0.458, 6.982, 10.483], [5.247, 6.761, 8.53], [3.561, 3.467, 6.474], [9.884, 0.309, 7.433], [8.998, 8.685, 6.232], [10.109, 6.378, 6.088], [1.058, 0.559, 1.872], [1.213, 4.502, 6.154], [3.619, 5.025, 4.344], [6.127, 1.498, 2.926], [3.84, 7.279, 0.198], [0.999, 9.131, 6.847], [2.481, 5.182, 1.982], [5.764, 8.214, 6.405], [1.28, 2.221, 7.378], [5.081, 3.881, 9.754], [7.629, 9.836, 3.136], [7.717, 3.363, 10.233], [4.038, 2.978, 2.493], [1.353, 2.956, 2.521], [3.743, 7.2, 2.947], [3.618, 1.997, 8.72], [2.651, 9.082, 1.73], [3.048, 8.299, 8.441], [7.606, 6.574, 7.135], [7.463, 6.513, 1.774], [1.388, 6.32, 4.132], [9.762, 2.412, 8.901], [9.804, 2.254, 0.964], [5.052, 0.144, 7.354], [9.609, 5.22, 2.451], [2.465, 4.344, 8.601], [7.666, 1.297, 4.973], [5.947, 1.42, 10.03], [8.312, 3.804, 4.408], [9.797, 8.565, 8.692], [6.572, 2.756, 7.828], [3.419, 9.189, 5.975], [6.376, 4.217, 2.677], [5.352, 5.508, 6.236], [2.157, 6.839, 6.524], [10.083, 4.586, 10.357], [9.601, 2.51, 6.191], [7.985, 6.689, 4.576], [5.608, 10.479, 4.935], [5.183, 9.206, 9.504], [3.089, 0.245, 10.543], [0.767, 9.626, 10.442], [5.376, 3.139, 4.832], [2.656, 3.433, 0.253]], "Si": [[4.976, 9.599, 6.151], [5.997, 6.743, 7.088], [1.88, 10.186, 0.867], [10.052, 9.322, 7.31], [1.019, 6.028, 5.69], [8.662, 7.1, 5.994], [9.346, 3.171, 10.272], [4.335, 7.825, 9.347], [0.171, 1.875, 2.217], [6.405, 2.912, 9.392], [6.82, 0.337, 3.865], [5.524, 2.962, 3.162], [2.786, 6.005, 3.369], [2.085, 3.598, 7.138], [2.398, 8.373, 6.951], [8.925, 2.374, 4.749], [3.556, 3.416, 9.481], [2.682, 3.56, 1.881], [4.49, 4.374, 5.511], [10.274, 1.862, 7.49], [4.001, 8.15, 1.64], [10.309, 8.399, 10.236]], "Ta": [[4.564, 0.409, 9.332], [7.956, 5.34, 3.185]]}}, "structure_relaxed_by_dft": {"cubic_cell_side_angstrom": 10.595, "positions_angstrom": {"Mg": [[9.293, 6.246, 0.822], [7.335, 8.54, 1.731], [1.211, 5.238, 10.183], [6.105, 1.721, 6.28]], "O": [[9.832, 1.751, 3.503], [5.399, 8.896, 1.695], [9.045, 8.302, 0.609], [0.47, 6.961, 10.45], [5.275, 6.749, 8.531], [3.596, 3.487, 6.53], [9.881, 0.314, 7.455], [9.037, 8.713, 6.217], [10.15, 6.418, 6.141], [1.052, 0.555, 1.836], [1.236, 4.521, 6.169], [3.644, 5.06, 4.417], [6.121, 1.493, 2.936], [3.878, 7.31, 0.196], [1.028, 9.156, 6.906], [2.492, 5.176, 2.081], [5.747, 8.221, 6.412], [1.287, 2.214, 7.346], [5.059, 3.865, 9.738], [7.646, 9.827, 3.143], [7.679, 3.306, 10.218], [3.994, 2.939, 2.525], [1.294, 2.965, 2.476], [3.791, 7.205, 2.959], [3.565, 1.984, 8.774], [2.627, 9.045, 1.749], [3.136, 8.386, 8.446], [7.642, 6.629, 7.146], [7.453, 6.55, 1.81], [1.435, 6.377, 4.19], [9.744, 2.478, 8.822], [9.809, 2.217, 0.878], [5.015, 0.147, 7.35], [9.52, 5.116, 2.44], [2.427, 4.327, 8.618], [7.672, 1.256, 4.983], [5.893, 1.394, 10.018], [8.23, 3.767, 4.39], [9.788, 8.544, 8.694], [6.545, 2.724, 7.811], [3.408, 9.178, 5.936], [6.323, 4.221, 2.622], [5.429, 5.495, 6.251], [2.183, 6.851, 6.614], [9.988, 4.598, 10.33], [9.654, 2.495, 6.107], [8.049, 6.714, 4.578], [5.608, 10.483, 4.947], [5.267, 9.205, 9.527], [3.124, 0.201, 10.581], [0.796, 9.594, 10.413], [5.373, 3.135, 4.841], [2.63, 3.492, 0.277]], "Si": [[4.956, 9.602, 6.145], [6.031, 6.759, 7.088], [1.879, 10.154, 0.864], [10.066, 9.324, 7.327], [1.057, 6.065, 5.738], [8.698, 7.13, 5.988], [9.31, 3.157, 10.23], [4.403, 7.841, 9.363], [0.14, 1.86, 2.161], [6.37, 2.888, 9.367], [6.819, 0.324, 3.853], [5.509, 2.968, 3.153], [2.825, 6.034, 3.418], [2.099, 3.587, 7.135], [2.428, 8.404, 6.98], [8.895, 2.364, 4.693], [3.527, 3.402, 9.511], [2.655, 3.573, 1.917], [4.53, 4.368, 5.545], [10.276, 1.868, 7.441], [4.018, 8.174, 1.653], [10.321, 8.38, 10.234]], "Ta": [[4.54, 0.365, 9.323], [7.902, 5.358, 3.179]]}}, "run_times": ["a learned potential's quench at 7 K/ps in LAMMPS, 4 melts to a run, 4 runs (400 to 402 atoms): 4,644 to 5,069 s each on 4 vCPUs (AMD EPYC).", "a learned potential's quench of 6 small cells in LAMMPS (81 atoms): 293 s on 4 vCPUs (AMD EPYC).", "r²SCAN relaxation, 6 runs (81 to 83 atoms): 34 to 66 s each on 16 vCPUs (AMD EPYC, Intel Xeon).", "r²SCAN single point, 6 runs (81 to 83 atoms): 9 to 15 s each on 16 vCPUs (AMD EPYC, Intel Xeon).", "HSE06 single point, 6 runs (81 to 83 atoms): 15 to 30 s each on 16 vCPUs (AMD EPYC, Intel Xeon)."]}